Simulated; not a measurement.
{"material": "Fm-3m TbTe(100) on P4₂/mnm SnO₂(100)", "family": "metals on semiconductors and insulators", "design": {"substrate": "SnO2", "film": "TbTe", "fit": 1}, "method": "One abrupt interface between two stoichiometric slabs in vacuum, at 0 K, with the film strained to the substrate. Indices are on the axes of each space group's standard setting. Each crystal was relaxed beforehand in r²SCAN+rVV10 in VASP. The learned potential PET-MAD ranked its faces and endings, and with D3 chose the arrangement, and but for magnetic metals and some other magnets set the film's thinning and inner displacements and each slab's far face, which DFT holds as they are. r²SCAN+rVV10 in our DFT code (PAW, 480 eV, dipole correction) relaxed up to 6 Å on each side of the interface, and the same atoms of each slab alone, for up to three pairs of endings. The values are those of the pair with the highest work of separation less the cost of its two cuts, which is the potential's less what the bare slabs gain in DFT. Band edges are those of the unstrained bulk crystals in HSE06, plus any spin–orbit shift from r²SCAN in VASP, lined up by the atoms' potentials in each slab's middle, and followed to the interface along any field there.", "check_against_measurements": {"summary": "The barriers were compared with published measurements on 249 pairs, whatever face was measured and with a pair's two barriers related by its measured gap, and were 0.45 eV off for electrons and 0.53 for holes (root mean square), with the largest misses on wide gaps. Their differences between two substrates under one metal beat predicting none, though for electrons only narrowly without the gaps of over 5 eV, but those between two metals on one substrate didn't: they were 0.44 eV off against 0.38, though 70% of those measured at 0.2 eV or more had the right sign. The works were compared with those of 62 pairs, mostly from liquid drops on ceramics or glass and then raised by 28% (the median by which the solid metals' calculated surface energies exceed their liquids' measured surface tensions), and were 0.76 J/m² too high on average, most of all on nitrides, SiC and diamond, and their differences were worse than predicting none (1.04 against 0.54 J/m²). The dipole is unchecked. Where two metals' barriers were calculated to differ by 0.65 eV or more, the measured difference was typically a third of that, so a ranking of metals is the calculation's, and may not hold in real contacts. The 25 electron barriers that were calculated at 0.6 eV or less, with 1.5 eV or more for holes, were 0.5 eV too low on average. About a fifth of the library was added after this comparison: most of its magnets, ordered alloys and semimetals, every crystal of over 24 atoms, and those with Pr, Nd or a noble gas. Eleven electron barriers with those metals, seven of them Cr's, were then 0.77 eV off, or 0.43 without Cr on BN, which was 2.2 eV too low. Three more were stopped unfinished.", "properties": {"electron barrier": {"bar": "missed, with an error in a change of substrate of 0.63 eV, against a bar of 0.40 and 1.31 for predicting no change", "least_change_taken_as_resolved": "0.65 eV"}, "hole barrier": {"bar": "missed, with an error in a change of substrate of 0.80 eV, against a bar of 0.40 and 1.71 for predicting no change", "least_change_taken_as_resolved": "0.8 eV"}}, "failed": {"a barrier's change between two metals on one substrate": "an error of 0.44 eV, against a bar of 0.40 and 0.38 for predicting no change", "work of separation": "an error in a change of 1.04 J/m², against a bar of 0.45 and 0.54 for predicting no change"}}, "known_limit": "Against measurements of liquid metals on crystals with a gap, this method's works of separation did worse than predicting no change. They are those of ideal, clean faces, and can be many times the measured ones, above all on diamond, SiC and nitrides. Where our DFT code holds a lanthanide's 4f shell in the core, it uses pslibrary's PAW files with an added f projector. That projector was set by agreement with VASP, so a repeat in VASP isn't wholly independent.", "warnings": ["The 4f electrons of Tb are held in the core, as for a trivalent atom, by pslibrary's PAW files with an added f projector that was set by agreement with VASP.", "Nothing tests how far the two crystals would react in time, or whether this interface could be grown. Other faces, endings or oxygen contents can give very different values."], "caution": "Some of these results are doubtful; see the notes after them.", "substrate": {"formula": "SnO2", "space_group": "P4_2/mnm", "lattice_lengths_A": [4.752, 4.752, 3.205], "face": "(100)", "cells_in_the_ending": 1, "outer_planes_before_relaxing": "O, Sn at 0.9 Å, O at 1.8 Å, O at 2.4 Å", "on_the_relaxed_bare_face": "each element's outermost atom lies at a depth of 0.0 Å for O and 1.0 Å for Sn", "hse06_gap_eV": 2.85, "r2scan_rvv10_gap_without_spin_orbit_coupling_eV": 1.75, "spin_orbit_coupling_included": true, "bare_ionisation_energy_eV": 9.28, "bare_electron_affinity_eV": 6.43}, "film": {"formula": "TbTe", "space_group": "Fm-3m", "lattice_lengths_A": [6.145, 6.145, 6.145], "face": "(100)", "cells_in_the_ending": 1, "outer_planes_before_relaxing": "TbTe, TbTe at 3.1 Å", "on_the_relaxed_bare_face": "each element's outermost atom lies at a depth of 0.0 Å for Te and 0.7 Å for Tb", "note": "The lattice lengths are the unstrained crystal's, and the bare levels the strained film's.", "bare_work_function_eV": 3.4}, "fit": "5 cells of TbTe(100) on 6 of SnO₂(100), with [031] along [010], in 91.4 Å² and 184 atoms; the film is strained by −1.1% and −2.2% in the plane and +0.5% along its normal", "values": {"electron_barrier_eV": -0.33, "hole_barrier_eV": 3.19, "work_of_separation_J_per_m2": 2.69, "shortest_distance_across_A": 2.08, "interface_dipole_eV": -2.7}, "standard_errors": {"electron_barrier_eV": 0.33, "hole_barrier_eV": 0.33, "interface_dipole_eV": 0.33}, "definitions": {"electron_barrier_eV": "The substrate's conduction edge less the Fermi level.", "hole_barrier_eV": "The Fermi level less the substrate's valence edge.", "work_of_separation_J_per_m2": "The energy to part the interface into two relaxed slabs, with the film still strained.", "shortest_distance_across_A": "The shortest distance between an atom of the substrate and one of the film.", "interface_dipole_eV": "How far joining raises the film's levels against the substrate's, from where a common vacuum level puts them.", "standard_errors": "Rough allowances for tied endings, a field in a slab, charge in r²SCAN's bands or a semimetal's gap on the k-mesh. They aren't statistical, and leave out the method's own error."}, "search": ["the learned potential PET-MAD, with D3's dispersion, relaxed 32 placings, and has a work of separation of 2.41 J/m² for this one", "SnO₂ ends, before relaxing and in one cell of its face, in O, Sn at 0.9 Å, O at 1.8 Å, O at 2.4 Å", "TbTe ends, before relaxing and in one cell of its face, in TbTe, TbTe at 3.1 Å", "the potential has no spin, and was given Y in place of Tb"], "other_endings": [], "bonding": "shortest distance across 2.08 Å (Tb–O, the film's atom first); contacts within 1.17 times their covalent radii and 0.7 Å of both atoms' shortest: Tb–O 10.9 per nm² at 2.08–2.36 Å", "structure": {"cell_A": [[0.0, 9.504, 0.0], [-9.614, 0.0, 0.0], [0.0, 0.0, 44.8]], "symbols": "O Sn O O Sn O O Sn O O Sn O O Sn O O Sn O O Sn O O Sn O O Sn O O Sn O O Sn O O Sn O O Sn O O Sn O O Sn O O Sn O O Sn O O Sn O O Sn O O Sn O O Sn O O Sn O O Sn O O Sn O O Sn O O Sn O O Sn O O Sn O O Sn O O Sn O O Sn O O Sn O O Sn O O Sn O O Sn O O Sn O O Sn O O Sn O O Sn O O Sn O O Sn O O Sn O O Sn O O Sn O O Sn O O Sn O O Sn O O Sn O Tb Te Tb Te Tb Te Tb Te Tb Te Tb Te Tb Te Tb Te Tb Te Tb Te Tb Te Tb Te Tb Te Tb Te Tb Te Tb Te Tb Te Tb Te Tb Te Tb Te", "substrate_atoms": 144, "positions_from_the_learned_potential_A": [[-6.41, 1.73, 6.6], [-4.81, 2.32, 7.63], [-6.41, 3.43, 8.49], [-4.81, 0.97, 9.15], [-6.41, 0.01, 10.03], [-4.81, 3.82, 10.94], [-6.41, 1.45, 11.49], [-4.81, 2.38, 12.4], [-6.41, 3.3, 13.33], [-4.81, 0.92, 13.86], [-6.41, 0.0, 14.78], [-4.81, 3.83, 15.7], [-6.41, 1.45, 16.23], [-4.81, 2.38, 17.16], [-6.41, 3.3, 18.08], [-4.81, 0.92, 18.61], [-6.41, 0.0, 19.53], [-4.82, 3.85, 20.5], [-6.43, 1.44, 21.02], [-4.81, 2.35, 21.92], [-6.41, 3.26, 22.93], [-4.82, 0.79, 23.32], [-6.46, 0.06, 24.31], [-5.9, 5.49, 25.92], [-6.41, 6.48, 6.6], [-4.81, 7.07, 7.63], [-6.41, 8.18, 8.49], [-4.81, 5.72, 9.15], [-6.41, 4.76, 10.03], [-4.81, 8.57, 10.94], [-6.41, 6.2, 11.49], [-4.81, 7.13, 12.4], [-6.41, 8.05, 13.33], [-4.81, 5.68, 13.86], [-6.41, 4.75, 14.78], [-4.81, 8.58, 15.7], [-6.41, 6.2, 16.23], [-4.81, 7.13, 17.16], [-6.41, 8.05, 18.08], [-4.81, 5.68, 18.61], [-6.41, 4.75, 19.53], [-4.79, 8.61, 20.51], [-6.44, 6.19, 21.04], [-4.8, 7.13, 21.92], [-6.41, 7.94, 23.02], [-4.81, 5.62, 23.35], [-6.5, 4.88, 24.08], [-6.18, 1.51, 25.7], [-3.21, 1.73, 6.6], [-1.6, 2.32, 7.63], [-3.2, 3.43, 8.49], [-1.6, 0.97, 9.15], [-3.21, 0.01, 10.03], [-1.6, 3.82, 10.94], [-3.2, 1.45, 11.49], [-1.6, 2.38, 12.4], [-3.2, 3.3, 13.33], [-1.6, 0.92, 13.86], [-3.2, 0.0, 14.78], [-1.6, 3.83, 15.7], [-3.2, 1.45, 16.23], [-1.6, 2.38, 17.16], [-3.2, 3.3, 18.08], [-1.6, 0.92, 18.61], [-3.2, 0.0, 19.53], [-1.6, 3.89, 20.52], [-3.24, 1.49, 20.93], [-1.61, 2.35, 21.82], [-3.18, 3.23, 22.93], [-1.54, 0.9, 23.17], [-3.13, 0.1, 24.31], [-1.21, 3.57, 25.52], [-3.21, 6.48, 6.6], [-1.6, 7.07, 7.63], [-3.2, 8.18, 8.49], [-1.6, 5.72, 9.15], [-3.21, 4.76, 10.03], [-1.6, 8.57, 10.94], [-3.2, 6.2, 11.49], [-1.6, 7.13, 12.4], [-3.2, 8.05, 13.33], [-1.6, 5.68, 13.86], [-3.2, 4.75, 14.78], [-1.6, 8.58, 15.7], [-3.2, 6.2, 16.23], [-1.6, 7.13, 17.16], [-3.2, 8.05, 18.08], [-1.6, 5.68, 18.61], [-3.2, 4.75, 19.53], [-1.61, 8.58, 20.49], [-3.19, 6.2, 21.05], [-1.59, 7.11, 21.95], [-3.17, 7.9, 23.05], [-1.54, 5.68, 23.6], [-3.19, 4.67, 24.43], [-4.94, 8.59, 25.77], [-0.0, 1.73, 6.6], [-8.01, 2.32, 7.63], [-9.61, 3.43, 8.49], [-8.01, 0.97, 9.15], [-0.0, 0.01, 10.03], [-8.01, 3.82, 10.94], [-9.61, 1.45, 11.49], [-8.01, 2.38, 12.4], [0.0, 3.3, 13.33], [-8.01, 0.92, 13.86], [0.0, 0.0, 14.78], [-8.01, 3.83, 15.7], [0.0, 1.45, 16.23], [-8.01, 2.38, 17.16], [0.0, 3.3, 18.08], [-8.01, 0.92, 18.61], [0.0, 0.0, 19.53], [-8.0, 3.9, 20.53], [-9.58, 1.52, 20.88], [-8.01, 2.35, 21.85], [-9.6, 3.22, 22.84], [-8.05, 0.88, 23.33], [-0.04, 0.04, 24.34], [-8.02, 4.13, 25.41], [-0.0, 6.48, 6.6], [-8.01, 7.07, 7.63], [-9.61, 8.18, 8.49], [-8.01, 5.72, 9.15], [-0.0, 4.76, 10.03], [-8.01, 8.57, 10.94], [-9.61, 6.2, 11.49], [-8.01, 7.13, 12.4], [0.0, 8.05, 13.33], [-8.01, 5.68, 13.86], [0.0, 4.75, 14.78], [-8.01, 8.58, 15.7], [0.0, 6.2, 16.23], [-8.01, 7.13, 17.16], [0.0, 8.05, 18.08], [-8.01, 5.68, 18.61], [0.0, 4.75, 19.53], [-8.01, 8.68, 20.52], [-9.6, 6.22, 21.04], [-8.03, 7.22, 21.91], [-0.03, 8.06, 22.93], [-8.16, 5.76, 23.42], [-9.61, 4.57, 24.27], [-7.76, 8.61, 25.57], [-6.22, 7.54, 37.45], [-9.1, 8.5, 38.2], [-9.1, 8.49, 35.1], [-6.22, 7.54, 34.46], [-6.21, 7.51, 31.53], [-9.11, 8.48, 31.72], [-8.94, 8.55, 27.22], [-6.39, 7.49, 28.59], [-2.37, 9.45, 37.45], [-5.26, 0.89, 38.2], [-5.26, 0.89, 35.1], [-2.38, 9.45, 34.46], [-2.36, 9.44, 31.33], [-5.25, 0.87, 31.66], [-5.26, 0.71, 27.27], [-2.28, 9.41, 28.24], [-4.3, 3.74, 37.45], [-7.18, 4.69, 38.2], [-7.18, 4.69, 35.1], [-4.3, 3.74, 34.46], [-4.3, 3.73, 31.39], [-7.19, 4.66, 31.61], [-7.24, 4.6, 27.39], [-4.28, 3.7, 28.35], [-0.45, 5.64, 37.45], [-3.34, 6.59, 38.2], [-3.34, 6.59, 35.1], [-0.46, 5.64, 34.46], [-0.45, 5.65, 31.31], [-3.32, 6.58, 31.66], [-4.34, 6.73, 26.55], [-0.44, 5.73, 28.21], [-8.14, 1.84, 37.45], [-1.41, 2.79, 38.2], [-1.41, 2.79, 35.1], [-8.15, 1.84, 34.46], [-8.14, 1.82, 31.45], [-1.4, 2.79, 31.58], [-1.4, 2.89, 27.42], [-8.2, 1.82, 28.41]], "relaxed_positions_A": [[-6.41, 1.73, 6.6], [-4.81, 2.32, 7.63], [-6.41, 3.43, 8.49], [-4.81, 0.97, 9.15], [-6.41, 0.01, 10.03], [-4.81, 3.82, 10.94], [-6.41, 1.45, 11.49], [-4.81, 2.38, 12.4], [-6.41, 3.3, 13.33], [-4.81, 0.92, 13.86], [-6.41, 0.0, 14.78], [-4.81, 3.83, 15.7], [-6.41, 1.45, 16.23], [-4.81, 2.38, 17.16], [-6.41, 3.3, 18.08], [-4.81, 0.92, 18.61], [-6.41, 0.0, 19.53], [-4.8, 3.82, 20.45], [-6.46, 1.44, 20.97], [-4.79, 2.28, 21.8], [-6.32, 3.24, 22.75], [-4.87, 0.89, 23.32], [-6.46, 0.01, 24.32], [-5.8, 4.85, 25.86], [-6.41, 6.48, 6.6], [-4.81, 7.07, 7.63], [-6.41, 8.18, 8.49], [-4.81, 5.72, 9.15], [-6.41, 4.76, 10.03], [-4.81, 8.57, 10.94], [-6.41, 6.2, 11.49], [-4.81, 7.13, 12.4], [-6.41, 8.05, 13.33], [-4.81, 5.68, 13.86], [-6.41, 4.75, 14.78], [-4.81, 8.58, 15.7], [-6.41, 6.2, 16.23], [-4.81, 7.13, 17.16], [-6.41, 8.05, 18.08], [-4.81, 5.68, 18.61], [-6.41, 4.75, 19.53], [-4.8, 8.62, 20.5], [-6.38, 6.19, 21.04], [-4.81, 7.19, 21.97], [-6.45, 8.14, 22.79], [-4.93, 5.94, 23.62], [-6.51, 4.74, 23.99], [-6.23, 1.36, 25.89], [-3.21, 1.73, 6.6], [-1.6, 2.32, 7.63], [-3.2, 3.43, 8.49], [-1.6, 0.97, 9.15], [-3.21, 0.01, 10.03], [-1.6, 3.82, 10.94], [-3.2, 1.45, 11.49], [-1.6, 2.38, 12.4], [-3.2, 3.3, 13.33], [-1.6, 0.92, 13.86], [-3.2, 0.0, 14.78], [-1.6, 3.83, 15.7], [-3.2, 1.45, 16.23], [-1.6, 2.38, 17.16], [-3.2, 3.3, 18.08], [-1.6, 0.92, 18.61], [-3.2, 0.0, 19.53], [-1.61, 3.86, 20.45], [-3.17, 1.49, 20.9], [-1.54, 2.41, 21.87], [-3.23, 3.15, 22.85], [-1.57, 0.84, 23.1], [-3.17, 0.28, 24.31], [-1.36, 3.22, 25.18], [-3.21, 6.48, 6.6], [-1.6, 7.07, 7.63], [-3.2, 8.18, 8.49], [-1.6, 5.72, 9.15], [-3.21, 4.76, 10.03], [-1.6, 8.57, 10.94], [-3.2, 6.2, 11.49], [-1.6, 7.13, 12.4], [-3.2, 8.05, 13.33], [-1.6, 5.68, 13.86], [-3.2, 4.75, 14.78], [-1.6, 8.58, 15.7], [-3.2, 6.2, 16.23], [-1.6, 7.13, 17.16], [-3.2, 8.05, 18.08], [-1.6, 5.68, 18.61], [-3.2, 4.75, 19.53], [-1.61, 8.57, 20.49], [-3.25, 6.22, 21.04], [-1.63, 7.1, 21.98], [-3.2, 8.02, 23.07], [-1.64, 5.54, 23.33], [-2.94, 4.35, 24.42], [-5.02, 8.52, 25.46], [-0.0, 1.73, 6.6], [-8.01, 2.32, 7.63], [-9.61, 3.43, 8.49], [-8.01, 0.97, 9.15], [-0.0, 0.01, 10.03], [-8.01, 3.82, 10.94], [-9.61, 1.45, 11.49], [-8.01, 2.38, 12.4], [0.0, 3.3, 13.33], [-8.01, 0.92, 13.86], [0.0, 0.0, 14.78], [-8.01, 3.83, 15.7], [0.0, 1.45, 16.23], [-8.01, 2.38, 17.16], [0.0, 3.3, 18.08], [-8.01, 0.92, 18.61], [0.0, 0.0, 19.53], [-8.0, 3.85, 20.46], [-9.57, 1.48, 20.92], [-8.04, 2.4, 21.92], [-9.59, 3.36, 22.81], [-8.03, 0.95, 23.42], [-0.04, 0.06, 24.3], [-7.95, 3.65, 25.0], [-0.0, 6.48, 6.6], [-8.01, 7.07, 7.63], [-9.61, 8.18, 8.49], [-8.01, 5.72, 9.15], [-0.0, 4.76, 10.03], [-8.01, 8.57, 10.94], [-9.61, 6.2, 11.49], [-8.01, 7.13, 12.4], [0.0, 8.05, 13.33], [-8.01, 5.68, 13.86], [0.0, 4.75, 14.78], [-8.01, 8.58, 15.7], [0.0, 6.2, 16.23], [-8.01, 7.13, 17.16], [0.0, 8.05, 18.08], [-8.01, 5.68, 18.61], [0.0, 4.75, 19.53], [-8.02, 8.58, 20.44], [-9.64, 6.24, 20.97], [-8.03, 7.16, 21.88], [-0.02, 8.01, 22.92], [-8.04, 5.74, 23.3], [-9.59, 4.93, 24.56], [-7.84, 8.34, 25.29], [-6.09, 6.69, 37.24], [-8.97, 7.64, 38.0], [-8.97, 7.63, 34.89], [-6.09, 6.69, 34.25], [-6.08, 6.7, 31.23], [-9.0, 7.63, 31.55], [-8.92, 7.41, 26.81], [-6.3, 6.81, 28.31], [-2.24, 8.59, 37.24], [-5.13, 0.04, 38.0], [-5.13, 0.03, 34.89], [-2.25, 8.59, 34.25], [-2.22, 8.58, 30.94], [-5.11, 0.06, 31.37], [-5.29, 0.12, 27.39], [-2.32, 8.26, 27.87], [-4.17, 2.89, 37.24], [-7.05, 3.84, 38.0], [-7.05, 3.83, 34.89], [-4.17, 2.89, 34.25], [-4.15, 2.92, 31.12], [-7.04, 3.84, 31.53], [-6.96, 3.22, 26.82], [-4.0, 2.86, 28.14], [-0.32, 4.79, 37.24], [-3.21, 5.74, 38.0], [-3.21, 5.73, 34.89], [-0.33, 4.79, 34.25], [-0.3, 4.77, 31.08], [-3.18, 5.76, 31.51], [-4.43, 6.5, 25.86], [-0.02, 4.49, 28.15], [-8.01, 0.99, 37.24], [-1.28, 1.94, 38.0], [-1.28, 1.93, 34.89], [-8.02, 0.99, 34.25], [-8.04, 0.99, 31.2], [-1.3, 1.92, 31.56], [-1.36, 1.91, 26.8], [-8.39, 0.71, 28.27]], "largest_force_eV_per_A": 0.072}, "notes_on_the_results": {"warnings": ["The Fermi level has reached r²SCAN's own conduction band, whose carriers hold it back, so the barriers are less sure. The edges are read just behind the relaxed atoms.", "A negative barrier's size isn't reliable, since the edges were corrected after the charge had settled, and the k-mesh misses the band's extremum. It means that there is little or no barrier, and that the other is about the gap.", "The joined cell has rearranged, moving an atom of O in SnO₂ by 3.4 Å and an atom of Tb in TbTe by 2.7 Å, and another search could end elsewhere.", "The crystals have begun to react or mix, and the values include that. These atoms have lost at least half of their shortest bonds to their own crystal, and are bonded to the other: 2 O of SnO₂ (from Sn to Tb) and 1 Tb of TbTe (from Te to O)."]}, "run_times": ["structure search with the learned potential PET-MAD and D3 (184 atoms): 653 s on 16 vCPUs (AMD EPYC).", "r²SCAN+rVV10 potentials and edges of a bulk crystal in our DFT code (6 atoms): 6 s on 16 vCPUs (Intel Xeon).", "HSE06 band edges of a bulk crystal in our DFT code (6 atoms): 5 s on 16 vCPUs (AMD EPYC).", "r²SCAN+rVV10 relaxation of a slab in our DFT code, 3 runs (40 to 184 atoms): 43 to 1,096 s each on 16 vCPUs (AMD EPYC, Intel Xeon).", "r²SCAN+rVV10 single point of a slab in our DFT code (184 atoms): 196 s on 60 vCPUs (Intel Xeon).", "r²SCAN+rVV10 single point of a slab in our DFT code, 2 runs (40 to 144 atoms): 60 to 161 s each on 16 vCPUs (AMD EPYC, Intel Xeon)."]}